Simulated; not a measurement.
{"formula": "KGdCl4", "space_group": "P-1", "property": "magnetic ordering temperature, exchange couplings and magnons", "method": {"name": "r²SCAN+rVV10 fit to collinear orders' energies, with a classical Monte Carlo", "program": "The DFT code and UppASD 6.0.2", "known_error": "Our tests had too few crystals with such spins to give its error."}, "notes": ["These values belong to the calculated collinear order, which may well not be the real one, and another order would have others.", "The couplings are from the energies of collinear orders, with the relaxed crystal held. 16 runs were made, in cells of up to 24 atoms. The k-meshes have 16 to 32 points.", "The Curie–Weiss temperature is much rougher than an ordering temperature, and can have the wrong sign where couplings compete.", "A coupling's neighbours are the number of such pairs that an atom of its first site has, on average.", "With the same couplings, quantum spins S would have mean-field and Curie–Weiss temperatures (S + 1)/S times as large as these classical ones.", "The model leaves out the spins' dipolar energy, which matters where they order at a few kelvin.", "The remaining notes are on the crystal's structure and ground state.", "The gap of a halide in r²SCAN+rVV10 is typically 25 to 35% too narrow, by our tests.", "r²SCAN+rVV10 can choose the wrong magnetic order, or give one to a crystal that really has none."], "caution": "Some of these results are doubtful; see the notes after them.", "structure": {"cell": {"a": 6.476, "b": 6.755, "c": 7.586, "alpha": 89.53, "beta": 91.26, "gamma": 80.59}, "sites": [["K", "2i", 0.2228, 0.2104, 0.0414], ["Gd", "2i", 0.2042, 0.7045, 0.4434], ["Cl", "2i", 0.0767, 0.4977, 0.7245], ["Cl", "2i", 0.101, 0.9924, 0.6968], ["Cl", "2i", 0.3512, 0.7506, 0.1278], ["Cl", "2i", 0.4176, 0.2997, 0.4052]], "relaxed_in": "r²SCAN+rVV10", "starting_structure": "a guess, made by putting other elements into another crystal's structure, and relaxing or resizing it with learned potentials"}, "values": {"neel_temperature_K": null, "mean_field_temperature_K": null, "curie_weiss_temperature_K": -0.19, "model_keeps_the_order": null, "magnon_bandwidth_meV": null, "mean_spins_with_what_they_induce_μB": {"Gd": 7.0}, "chief_couplings": [{"pair": "Gd–Gd", "distance_Å": 4.22, "neighbours": 1, "spins": "opposed", "J_meV": -0.33}, {"pair": "Gd–Gd", "distance_Å": 4.4, "neighbours": 1, "spins": "opposed", "J_meV": 0.01}, {"pair": "Gd–Gd", "distance_Å": 4.51, "neighbours": 1, "spins": "parallel", "J_meV": 0.26}, {"pair": "Gd–Gd", "distance_Å": 6.48, "neighbours": 2, "spins": "parallel", "J_meV": 0.0}]}, "ground_state": {"method": "r²SCAN+rVV10", "program": "dft", "energy_above_hull_meV_per_atom": 20, "magnetic_order": "antiferromagnetic", "kind_of_order_is_decided_in_this_method": false}, "notes_on_the_results": {"notes": ["They are fitted to E = −Σ J e·e over pairs of unit vectors, so a positive J favours parallel spins. There are 7 couplings, out to 7.6 Å, which take in those of longer bonds. Of the couplings, 3 are too small to tell from none, and taken as none. The fit misses the energies by 0.00 meV per spin, where those energies span 0.61 meV per spin.", "All of one atom's couplings add up to: Gd +0.58 meV. In such a sum each counts as positive where it favours this order. In the model, parallel spins lie 0.32 meV per spin above this order, with the structure held.", "Cooled in UppASD, the model ends in a spiral or canted state, 0.01 meV per spin below this order. That gain is 1.7% of the cooled state's energy. In that state the Gd–Gd pairs at 4.40 Å that are opposed in this order have a mean cosine of +1.00, and the Gd–Gd pairs at 6.48 Å that are parallel in this order have a mean cosine of −1.00. The gain is under twice what the fit misses its own energies by, so it doesn't show which state is really lower.", "In a classical Monte Carlo (UppASD) the cooled state orders at 0.24 K, against 2.3 K in mean field. Since that state isn't the collinear order that was calculated, neither of its temperatures is given as a value. In one direction its order has next to no stiffness, since its layers or chains are hardly coupled or since couplings cancel, and a lone layer or chain of such spins never quite orders. So the Monte Carlo's figure is only an estimate: the temperature at which the order spreads across the finite sample that was simulated, or across one of its layers. Whether and where the real crystal orders would depend on its anisotropy and on quantum fluctuations, which are left out.", "The remaining notes are on the crystal's structure and ground state.", "Learned potentials relaxed some other structures of this formula and put them higher, and DFT didn't calculate them, so one may still be lower.", "The magnetic order is undecided, since the lowest states are too close to rank with confidence."]}, "run_times": {"this_property": ["r²SCAN+rVV10 single point, 16 runs (spin-polarised): from 8 s (12 atoms, 32 k-points) to 30 s (24 atoms, 3×3×3 k-mesh) on 16 vCPUs, summing to 4.5 min.", "UppASD, classical Heisenberg Monte Carlo temperature scan with the model's ground state (4 spins and 10 couplings per cell, supercells of some thousands of spins): 41 s on 16 vCPUs (AMD EPYC).", "Together these used 84 vCPU-minutes."]}}